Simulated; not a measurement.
{"property": "wetting of a surface by a metal: the energies of its first pseudomorphic layers", "metal": "Pt", "substrate": "Pd(100)", "series": ["Whole layers on Pd(100), by the metal", "Whole layers of Pt, by the substrate"], "slab": "The slab was cut from the bulk crystal, and its lowest 2 atoms are held. Its cell has 9 atoms.", "method": "Plane-wave PAW DFT, with a dipole correction, a 17×17 k-mesh and 0.15 eV of Gaussian smearing, from which the energies are extrapolated to none. r²SCAN+rVV10 (cutoff 570 eV) chose the structures. PBEsol (420 eV), rev-vdW-DF2 (420 eV) and RPBE (420 eV) relaxed those again wherever they give a value, with no wider search. Each of these has its own lattice constant. In the DFT code each final energy had a search for lower electronic states with collinear spins, which doesn't try every magnetic order. There is no spin–orbit, zero-point or thermal term, and no vibrations were calculated. The free atom is in each method's lowest state, which needn't be the real atom's.", "search": "Each layer has one atom in the face's smallest cell. It was relaxed from each deep hollow of the best stack so far. Each method then relaxed the best again from a shifted start with no symmetry, while the other places may be saddles. The buried layer began as the first, with its atom and the substrate's top one swapped. The face's smallest cell allows nothing with a longer period, such as a slightly denser or looser layer, a dislocation, a ripple, or an alloy or antiferromagnetic order within a layer, any of which could lie lower. The clean face is unreconstructed too, which favours wetting where the real one reconstructs.", "definitions": "A layer's energy is the best stack's with it less the best without it, for each atom, over the unstrained bulk metal. If the first is negative, a whole layer is lower than large islands on this bare surface, so the metal wets it in equilibrium. If it's positive, this pseudomorphic layer alone doesn't wet.", "known_errors": "This method missed our own mark against measurements. In r²SCAN+rVV10 the first layer's sign gave the observed growth in 29 of 35 pairs, and wrongly said 'wets' in 1 and 'does not wet' in 5, while guessing that metals alone are wetted gets 29. Most of the latter misses are cobalt's. Real growth needn't be in equilibrium, and no nitride or carbide was among those pairs. On twelve of their own faces, metals' layers, which should be zero, were within 0.04 eV of it (about 1% of their cohesive energies). The smallest cell can hold a layer that isn't stable. Growing a stack layer by layer can miss a lower one. ", "doubts": ["Some of these results are doubtful; see the notes after them."], "layers'_energies_over_the_bulk_metal_eV": {"layer 1": {"r²SCAN+rVV10": 0.12, "PBEsol": 0.1, "rev-vdW-DF2": 0.11, "RPBE": 0.14}, "layer 2": {"r²SCAN+rVV10": 0.03, "PBEsol": 0.0, "rev-vdW-DF2": 0.01, "RPBE": 0.01}, "layer 3": {"r²SCAN+rVV10": -0.01, "PBEsol": 0.0, "rev-vdW-DF2": -0.01, "RPBE": -0.01}}, "agreement_on_the_sign": {"layer 1": "all 4 methods agree", "layer 2": "too close to tell, as a value is within 0.04 eV of zero", "layer 3": "too close to tell, as a value is within 0.04 eV of zero"}, "first_layer's_change_of_the_surface_energy_J_per_m2": {"r²SCAN+rVV10": 0.25, "PBEsol": 0.22, "rev-vdW-DF2": 0.22, "RPBE": 0.28}, "first_layer's_binding_against_free_atoms_eV": {"r²SCAN+rVV10": 5.99, "PBEsol": 6.31, "rev-vdW-DF2": 5.8, "RPBE": 4.69}, "first_layer_buried_under_the_substrate's_top_layer_over_lying_on_it_eV": {"r²SCAN+rVV10": -0.16, "PBEsol": -0.16, "rev-vdW-DF2": -0.16, "RPBE": -0.17}, "free_atom's_unpaired_electrons": {"r²SCAN+rVV10": 2.0, "PBEsol": 2.0, "rev-vdW-DF2": 2.0, "RPBE": 2.0}, "bulk_metal_cohesive_energy_eV": {"r²SCAN+rVV10": 6.11, "PBEsol": 6.41, "rev-vdW-DF2": 5.9, "RPBE": 4.83}, "in_r²SCAN+rVV10": {"surface_cell_ang": [[2.751, 0.0], [0.0, 2.751]], "bulk_metal": "fcc, with a = 3.926 Å", "principal_strains_of_the_layers_percent": {"against its own fcc (100)": [-0.9, -0.9]}, "clean_slab": {"work_function_eV": 5.13}, "with 1 layer": {"neighbours_beneath_from_the_first_layer_up": ["4 Pd at 2.74 Å, and straight above Pd at a depth of 3.88 Å"], "bader_charges_from_the_first_layer_up_e": [-0.11], "Hirshfeld_moments_from_the_first_layer_up_muB": [0.43], "top_layer's_d_band_centre_within_-10_to_8_eV_of_the_Fermi_level_eV": -2.12, "work_function_eV": 5.82, "atoms_ang": ["Pd 0.000 0.000 2.000", "Pd 1.376 1.376 3.945", "Pd 0.000 0.000 5.886", "Pd 1.376 1.376 7.839", "Pd 0.000 0.000 9.789", "Pd 1.376 1.376 11.739", "Pd 0.000 0.000 13.688", "Pd 1.376 1.376 15.644", "Pd 0.000 0.000 17.595", "Pt 1.376 1.376 19.520"]}, "with 2 layers": {"neighbours_beneath_from_the_first_layer_up": ["4 Pd at 2.76 Å, and straight above Pd at a depth of 3.92 Å", "4 Pt at 2.75 Å, and straight above Pd at a depth of 3.91 Å"], "bader_charges_from_the_first_layer_up_e": [-0.01, -0.05], "Hirshfeld_moments_from_the_first_layer_up_muB": [0.38, 0.34], "top_layer's_d_band_centre_within_-10_to_8_eV_of_the_Fermi_level_eV": -2.27, "work_function_eV": 5.86, "atoms_ang": ["Pd 0.000 0.000 2.000", "Pd 1.376 1.376 3.945", "Pd 0.000 0.000 5.886", "Pd 1.376 1.376 7.839", "Pd 0.000 0.000 9.791", "Pd 1.376 1.376 11.739", "Pd 0.000 0.000 13.685", "Pd 1.376 1.376 15.637", "Pd 0.000 0.000 17.596", "Pt 1.376 1.376 19.560", "Pt 2.751 2.751 21.502"]}, "with 3 layers": {"neighbours_beneath_from_the_first_layer_up": ["4 Pd at 2.77 Å, and straight above Pd at a depth of 3.92 Å", "4 Pt at 2.77 Å, and straight above Pd at a depth of 3.95 Å", "4 Pt at 2.75 Å, and straight above Pt at a depth of 3.92 Å"], "bader_charges_from_the_first_layer_up_e": [-0.06, 0.06, -0.06], "Hirshfeld_moments_from_the_first_layer_up_muB": [0.3, 0.27, 0.22], "top_layer's_d_band_centre_within_-10_to_8_eV_of_the_Fermi_level_eV": -2.29, "work_function_eV": 5.82, "atoms_ang": ["Pd 0.000 0.000 2.000", "Pd 1.376 1.376 3.945", "Pd 0.000 0.000 5.885", "Pd 1.376 1.376 7.839", "Pd 0.000 0.000 9.791", "Pd 1.376 1.376 11.740", "Pd 0.001 0.001 13.685", "Pd 1.376 1.376 15.635", "Pd 0.001 0.001 17.591", "Pt 1.376 1.376 19.559", "Pt 2.752 2.752 21.536", "Pt 4.128 4.128 23.479"]}, "with the buried layer": {"top_atoms_ang": ["Pd 0.000 0.000 13.693", "Pd 1.376 1.376 15.650", "Pt 0.000 0.000 17.612", "Pd 1.376 1.376 19.549"]}}, "notes_on_the_results": {"doubts": ["The program questioned the state or energy of the stack of 1 in r²SCAN+rVV10 (unconfirmed_state), the stack of 1 in RPBE (unconfirmed_state), the stack of 2 in r²SCAN+rVV10 (unconfirmed_state), the stack of 2 in RPBE (unconfirmed_state), the stack of 3 in RPBE (unconfirmed_state), the buried layer in RPBE (unconfirmed_state), the free atom in PBEsol (fractionally_occupied_shell), the free atom in rev-vdW-DF2 (fractionally_occupied_shell) and the clean slab in RPBE (unconfirmed_state).", "The clean slab is magnetic in r²SCAN+rVV10 and RPBE, which may be an artefact, and the energies there include whatever of that magnetism the metal quenches."]}, "run_times": ["r²SCAN+rVV10 relaxation of a bulk metal in the DFT code, 2 runs (1 atoms): 9 to 10 s each on 8 vCPUs (AMD EPYC).", "r²SCAN+rVV10 relaxation of a clean slab (9 atoms): 262 s on 16 vCPUs (AMD EPYC).", "r²SCAN+rVV10 relaxation of whole layers, with the search for lower states, in the DFT code, 4 runs (10 to 12 atoms): 390 to 745 s each on 8 vCPUs (AMD EPYC).", "r²SCAN+rVV10 relaxation of whole layers from a shifted start, with no symmetry, in the DFT code, 8 runs (10 to 12 atoms): 167 to 388 s each on 8 vCPUs (AMD EPYC).", "PBEsol relaxation of a bulk metal in the DFT code, 2 runs (1 atoms): 7 s each on 8 vCPUs (AMD EPYC).", "PBEsol relaxation of a clean slab (9 atoms): 21 s on 16 vCPUs (AMD EPYC).", "PBEsol relaxation of whole layers, with the search for lower states, in the DFT code, 4 runs (10 to 12 atoms): 110 to 189 s each on 8 vCPUs (AMD EPYC).", "PBEsol relaxation of whole layers from a shifted start, with no symmetry, in the DFT code, 4 runs (10 to 12 atoms): 56 to 96 s each on 8 vCPUs (AMD EPYC).", "rev-vdW-DF2 relaxation of a bulk metal in the DFT code, 2 runs (1 atoms): 9 s each on 8 vCPUs (AMD EPYC).", "rev-vdW-DF2 relaxation of a clean slab (9 atoms): 27 s on 16 vCPUs (AMD EPYC).", "rev-vdW-DF2 relaxation of whole layers, with the search for lower states, in the DFT code, 4 runs (10 to 12 atoms): 124 to 223 s each on 8 vCPUs (AMD EPYC).", "rev-vdW-DF2 relaxation of whole layers from a shifted start, with no symmetry, in the DFT code, 4 runs (10 to 12 atoms): 59 to 102 s each on 8 vCPUs (AMD EPYC).", "RPBE relaxation of a bulk metal in the DFT code, 2 runs (1 atoms): 8 to 12 s each on 8 vCPUs (AMD EPYC).", "RPBE relaxation of a clean slab (9 atoms): 18 s on 16 vCPUs (AMD EPYC).", "RPBE relaxation of whole layers, with the search for lower states, in the DFT code, 4 runs (10 to 12 atoms): 199 to 276 s each on 8 vCPUs (AMD EPYC).", "RPBE relaxation of whole layers from a shifted start, with no symmetry, in the DFT code, 4 runs (10 to 12 atoms): 132 to 245 s each on 8 vCPUs (AMD EPYC).", "r²SCAN+rVV10 single point of a clean slab, with the search for lower states, in the DFT code (9 atoms): 184 s on 16 vCPUs (AMD EPYC).", "r²SCAN+rVV10 states of a free atom in the DFT code (1 atoms): 323 s on 8 vCPUs (AMD EPYC).", "PBEsol single point of a clean slab, with the search for lower states, in the DFT code (9 atoms): 96 s on 16 vCPUs (AMD EPYC).", "PBEsol states of a free atom in the DFT code (1 atoms): 16 s on 8 vCPUs (AMD EPYC).", "rev-vdW-DF2 single point of a clean slab, with the search for lower states, in the DFT code (9 atoms): 69 s on 16 vCPUs (AMD EPYC).", "rev-vdW-DF2 states of a free atom in the DFT code (1 atoms): 41 s on 8 vCPUs (AMD EPYC).", "RPBE single point of a clean slab, with the search for lower states, in the DFT code (9 atoms): 121 s on 16 vCPUs (AMD EPYC).", "RPBE states of a free atom in the DFT code (1 atoms): 24 s on 8 vCPUs (AMD EPYC)."]}